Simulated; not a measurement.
{"material": "Pnnm PtGe₂(010) on P2₁/c ZrO₂(11-1)", "family": "metals on semiconductors and insulators", "design": {"substrate": "ZrO2", "film": "PtGe2", "fit": 1}, "method": "One abrupt interface between two stoichiometric slabs in vacuum, at 0 K, with the film strained to the substrate. Indices are on the axes of each space group's standard setting. Each crystal was relaxed beforehand in r²SCAN+rVV10 in VASP. The learned potential PET-MAD ranked its faces and endings, and with D3 chose the arrangement, and but for magnetic metals and some other magnets set the film's thinning and inner displacements and each slab's far face, which DFT holds as they are. r²SCAN+rVV10 in our DFT code (PAW, 480 eV, dipole correction) relaxed up to 6 Å on each side of the interface, and the same atoms of each slab alone, for up to three pairs of endings. The values are those of the pair with the highest work of separation less the cost of its two cuts, which is the potential's less what the bare slabs gain in DFT. Band edges are those of the unstrained bulk crystals in HSE06, plus any spin–orbit shift from r²SCAN in VASP, lined up by the atoms' potentials in each slab's middle, and followed to the interface along any field there.", "check_against_measurements": {"summary": "The barriers were compared with published measurements on 249 pairs, whatever face was measured and with a pair's two barriers related by its measured gap, and were 0.45 eV off for electrons and 0.53 for holes (root mean square), with the largest misses on wide gaps. Their differences between two substrates under one metal beat predicting none, though for electrons only narrowly without the gaps of over 5 eV, but those between two metals on one substrate didn't: they were 0.44 eV off against 0.38, though 70% of those measured at 0.2 eV or more had the right sign. The works were compared with those of 62 pairs, mostly from liquid drops on ceramics or glass and then raised by 28% (the median by which the solid metals' calculated surface energies exceed their liquids' measured surface tensions), and were 0.76 J/m² too high on average, most of all on nitrides, SiC and diamond, and their differences were worse than predicting none (1.04 against 0.54 J/m²). The dipole is unchecked. Where two metals' barriers were calculated to differ by 0.65 eV or more, the measured difference was typically a third of that, so a ranking of metals is the calculation's, and may not hold in real contacts. The 25 electron barriers that were calculated at 0.6 eV or less, with 1.5 eV or more for holes, were 0.5 eV too low on average. About a fifth of the library was added after this comparison: most of its magnets, ordered alloys and semimetals, every crystal of over 24 atoms, and those with Pr, Nd or a noble gas. Eleven electron barriers with those metals, seven of them Cr's, were then 0.77 eV off, or 0.43 without Cr on BN, which was 2.2 eV too low. Three more were stopped unfinished.", "properties": {"electron barrier": {"bar": "missed, with an error in a change of substrate of 0.63 eV, against a bar of 0.40 and 1.31 for predicting no change", "least_change_taken_as_resolved": "0.65 eV"}, "hole barrier": {"bar": "missed, with an error in a change of substrate of 0.80 eV, against a bar of 0.40 and 1.71 for predicting no change", "least_change_taken_as_resolved": "0.8 eV"}}, "failed": {"a barrier's change between two metals on one substrate": "an error of 0.44 eV, against a bar of 0.40 and 0.38 for predicting no change", "work of separation": "an error in a change of 1.04 J/m², against a bar of 0.45 and 0.54 for predicting no change"}}, "known_limit": "Against measurements of liquid metals on crystals with a gap, this method's works of separation did worse than predicting no change. They are those of ideal, clean faces, and can be many times the measured ones, above all on diamond, SiC and nitrides.", "warnings": ["Nothing tests how far the two crystals would react in time, or whether this interface could be grown. Other faces, endings or oxygen contents can give very different values."], "substrate": {"formula": "ZrO2", "space_group": "P2_1/c", "lattice_lengths_A": [5.141, 5.22, 5.318], "face": "(11-1)", "cells_in_the_ending": 1, "outer_planes_before_relaxing": "O, O₂ at 0.5 Å, Zr₂O at 1.0 Å, Zr₂O at 1.4 Å", "on_the_relaxed_bare_face": "each element's outermost atom lies at a depth of 0.0 Å for O and 0.9 Å for Zr", "hse06_gap_eV": 5.2, "r2scan_rvv10_gap_without_spin_orbit_coupling_eV": 4.13, "spin_orbit_coupling_included": true, "bare_ionisation_energy_eV": 7.84, "bare_electron_affinity_eV": 2.64}, "film": {"formula": "PtGe2", "space_group": "Pnnm", "lattice_lengths_A": [5.759, 6.216, 2.939], "face": "(010)", "cells_in_the_ending": 1, "outer_planes_before_relaxing": "Ge, Pt at 0.8 Å, Ge at 1.6 Å", "on_the_relaxed_bare_face": "each element's outermost atom lies at a depth of 0.0 Å for Ge and 1.0 Å for Pt", "note": "The lattice lengths are the unstrained crystal's, and the bare levels the strained film's.", "bare_work_function_eV": 4.6}, "fit": "5 cells of PtGe₂(010) on 2 of ZrO₂(11-1), with [10-1] along [101], in 89.0 Å² and 204 atoms; the film is strained by +4.8% and +0.3% in the plane and −1.9% along its normal", "values": {"electron_barrier_eV": 1.34, "hole_barrier_eV": 3.86, "work_of_separation_J_per_m2": 0.86, "shortest_distance_across_A": 1.85, "interface_dipole_eV": 0.63}, "standard_errors": {}, "definitions": {"electron_barrier_eV": "The substrate's conduction edge less the Fermi level.", "hole_barrier_eV": "The Fermi level less the substrate's valence edge.", "work_of_separation_J_per_m2": "The energy to part the interface into two relaxed slabs, with the film still strained.", "shortest_distance_across_A": "The shortest distance between an atom of the substrate and one of the film.", "interface_dipole_eV": "How far joining raises the film's levels against the substrate's, from where a common vacuum level puts them."}, "search": ["the learned potential PET-MAD, with D3's dispersion, relaxed 32 placings, and has a work of separation of 0.91 J/m² for this one", "ZrO₂ ends, before relaxing and in one cell of its face, in O, O₂ at 0.5 Å, Zr₂O at 1.0 Å, Zr₂O at 1.4 Å", "PtGe₂ ends, before relaxing and in one cell of its face, in Ge, Pt at 0.8 Å, Ge at 1.6 Å"], "other_endings": [], "bonding": "shortest distance across 1.85 Å (Ge–O, the film's atom first); contacts within 1.17 times their covalent radii and 0.7 Å of both atoms' shortest: Ge–O 3.4 per nm² at 1.85–2.07 Å, Ge–Zr 2.2 per nm² at 2.96–3.45 Å, Pt–Zr 5.6 per nm² at 3.12–3.57 Å", "structure": {"cell_A": [[6.774, 0.0, 0.0], [-0.273, 13.133, 0.0], [0.0, 0.0, 43.2]], "symbols": "O O O Zr O Zr Zr O Zr O O O O O O Zr O Zr Zr O Zr O O O O O O Zr O Zr Zr O Zr O O O O O O Zr O Zr Zr O Zr O O O O O O Zr O Zr Zr O Zr O O O O O O Zr O Zr Zr O Zr O O O O O O Zr O Zr Zr O Zr O O O O O O Zr O Zr Zr O Zr O O O O O O Zr O Zr Zr O Zr O O O O O O Zr O Zr Zr O Zr O O O O O O Zr O Zr Zr O Zr O O O O O O Zr O Zr Zr O Zr O O O Ge Pt Ge Ge Pt Ge Ge Pt Ge Ge Pt Ge Ge Pt Ge Ge Pt Ge Ge Pt Ge Ge Pt Ge Ge Pt Ge Ge Pt Ge Ge Pt Ge Ge Pt Ge Ge Pt Ge Ge Pt Ge Ge Pt Ge Ge Pt Ge Ge Pt Ge Ge Pt Ge Ge Pt Ge Ge Pt Ge", "substrate_atoms": 144, "positions_from_the_learned_potential_A": [[4.4, 2.14, 6.51], [1.41, 1.27, 6.96], [6.15, 4.51, 7.05], [6.16, 2.23, 7.41], [6.01, 0.11, 7.44], [4.51, 5.89, 7.68], [1.16, 5.18, 7.96], [3.12, 4.3, 7.66], [3.01, 2.24, 7.95], [3.23, 0.07, 8.48], [1.01, 3.2, 8.66], [4.98, 2.36, 9.01], [4.26, 6.18, 9.65], [1.47, 5.46, 10.04], [2.77, 2.03, 10.24], [6.24, 6.39, 10.58], [6.05, 4.34, 10.73], [1.25, 3.4, 10.82], [4.73, 2.78, 11.0], [6.7, 1.85, 11.13], [2.96, 6.4, 11.27], [3.22, 4.19, 11.6], [4.5, 0.75, 11.78], [4.93, 6.53, 12.16], [1.03, 3.82, 12.84], [4.98, 3.03, 13.22], [2.74, 6.17, 13.41], [2.99, 3.96, 13.74], [2.79, 1.92, 13.9], [4.75, 1.02, 14.0], [1.48, 0.35, 14.16], [-0.09, 6.01, 14.27], [6.49, 3.98, 14.43], [-0.03, 1.76, 14.76], [4.5, 4.9, 14.95], [1.68, 4.11, 15.32], [4.55, 1.4, 16.01], [1.73, 0.62, 16.39], [6.26, 3.75, 16.58], [6.51, 1.54, 16.91], [2.79, 6.07, 17.06], [4.75, 5.17, 17.17], [1.48, 4.5, 17.33], [3.44, 3.6, 17.44], [3.24, 1.56, 17.59], [-0.03, 5.91, 17.92], [1.25, 2.48, 18.11], [5.2, 1.7, 18.49], [4.55, 5.55, 19.18], [1.72, 4.8, 19.58], [3.0, 1.34, 19.75], [6.51, 5.69, 20.07], [6.3, 3.67, 20.2], [1.49, 2.76, 20.33], [5.0, 2.08, 20.46], [0.19, 1.21, 20.61], [3.27, 5.71, 20.76], [3.49, 3.5, 21.06], [4.77, 0.07, 21.25], [5.25, 5.91, 21.76], [1.25, 3.28, 22.36], [5.28, 2.29, 22.67], [3.02, 5.44, 22.9], [3.37, 3.26, 23.18], [3.06, 1.21, 23.31], [5.02, 0.3, 23.4], [4.93, 6.24, 23.79], [0.39, 5.44, 24.38], [0.05, 3.15, 23.98], [0.16, 1.05, 24.18], [4.94, 4.2, 24.2], [2.11, 3.31, 24.78], [0.88, 8.71, 6.51], [4.66, 7.84, 6.96], [2.62, 11.07, 7.05], [2.64, 8.8, 7.41], [2.48, 6.68, 7.44], [0.99, 12.46, 7.68], [4.41, 11.75, 7.96], [6.37, 10.86, 7.66], [6.26, 8.8, 7.95], [6.48, 6.64, 8.48], [4.26, 9.76, 8.66], [1.45, 8.93, 9.01], [0.74, 12.74, 9.65], [4.72, 12.02, 10.04], [6.02, 8.6, 10.24], [2.72, 12.96, 10.58], [2.53, 10.91, 10.73], [4.5, 9.97, 10.82], [1.21, 9.34, 11.0], [3.17, 8.42, 11.13], [6.21, 12.96, 11.27], [6.47, 10.76, 11.6], [0.97, 7.32, 11.78], [1.4, 13.1, 12.16], [4.28, 10.39, 12.84], [1.46, 9.6, 13.22], [5.99, 12.74, 13.41], [6.24, 10.52, 13.74], [6.04, 8.49, 13.9], [1.23, 7.58, 14.0], [4.73, 6.92, 14.16], [3.16, 12.58, 14.27], [2.96, 10.54, 14.43], [3.22, 8.33, 14.76], [0.97, 11.47, 14.95], [4.93, 10.68, 15.32], [1.03, 7.97, 16.01], [4.98, 7.18, 16.39], [2.74, 10.32, 16.58], [2.99, 8.1, 16.91], [6.04, 12.64, 17.06], [1.23, 11.73, 17.17], [4.73, 11.07, 17.33], [-0.09, 10.16, 17.44], [6.49, 8.13, 17.59], [3.22, 12.48, 17.92], [4.5, 9.05, 18.11], [1.68, 8.26, 18.49], [1.03, 12.12, 19.18], [4.96, 11.32, 19.56], [6.26, 7.88, 19.76], [2.98, 12.26, 20.05], [2.78, 10.22, 20.25], [4.74, 9.31, 20.31], [1.47, 8.66, 20.46], [3.41, 7.73, 20.58], [6.47, 12.29, 20.72], [-0.06, 10.06, 21.07], [1.24, 6.62, 21.35], [1.62, 12.44, 21.63], [4.53, 9.59, 22.35], [1.68, 8.9, 22.66], [6.23, 12.01, 22.85], [6.51, 9.84, 23.21], [6.37, 7.78, 23.67], [1.56, 6.89, 23.39], [1.44, 12.77, 23.61], [3.4, 11.87, 23.55], [3.19, 9.86, 23.88], [3.33, 7.63, 24.18], [1.26, 10.77, 24.32], [5.15, 10.2, 24.74], [5.67, 2.97, 36.69], [3.31, 3.41, 36.04], [2.29, 1.21, 35.4], [4.2, 3.8, 33.77], [1.29, 0.76, 33.1], [2.31, 2.94, 32.32], [5.75, 2.94, 30.79], [3.35, 3.38, 30.01], [2.29, 1.17, 29.36], [4.44, 3.88, 27.7], [1.56, 0.63, 27.04], [2.44, 2.9, 26.54], [4.26, 5.6, 36.69], [1.9, 6.03, 36.04], [0.88, 3.84, 35.4], [2.79, 6.43, 33.77], [6.66, 3.39, 33.1], [0.9, 5.57, 32.32], [4.23, 5.6, 30.79], [1.74, 6.01, 29.97], [0.89, 3.76, 29.37], [2.5, 6.47, 27.57], [0.06, 3.07, 27.11], [0.37, 5.4, 26.38], [2.85, 8.22, 36.69], [0.5, 8.66, 36.04], [6.24, 6.46, 35.4], [1.38, 9.06, 33.77], [5.25, 6.01, 33.1], [6.26, 8.2, 32.32], [2.85, 8.15, 30.82], [0.41, 8.66, 30.04], [6.09, 6.46, 29.33], [1.34, 9.12, 27.77], [4.9, 6.26, 27.02], [6.09, 8.28, 26.59], [1.44, 10.85, 36.69], [5.86, 11.29, 36.04], [4.83, 9.09, 35.4], [-0.03, 11.68, 33.77], [3.84, 8.64, 33.1], [4.85, 10.82, 32.32], [1.47, 10.83, 30.82], [5.81, 11.28, 30.04], [4.72, 9.07, 29.42], [0.06, 11.72, 27.78], [3.7, 8.8, 27.15], [4.89, 10.89, 26.45], [0.31, 0.34, 36.69], [4.72, 0.78, 36.04], [3.43, 11.72, 35.4], [5.61, 1.18, 33.77], [2.43, 11.27, 33.1], [3.72, 0.32, 32.32], [0.38, 0.33, 30.8], [4.73, 0.74, 30.06], [3.34, 11.69, 29.36], [5.68, 1.04, 27.75], [2.47, 11.28, 27.03], [3.94, 0.27, 26.14]], "relaxed_positions_A": [[4.4, 2.14, 6.51], [1.41, 1.27, 6.96], [6.15, 4.51, 7.05], [6.16, 2.23, 7.41], [6.01, 0.11, 7.44], [4.51, 5.89, 7.68], [1.16, 5.18, 7.96], [3.12, 4.3, 7.66], [3.01, 2.24, 7.95], [3.23, 0.07, 8.48], [1.01, 3.2, 8.66], [4.98, 2.36, 9.01], [4.26, 6.18, 9.65], [1.47, 5.46, 10.04], [2.77, 2.03, 10.24], [6.24, 6.39, 10.58], [6.05, 4.34, 10.73], [1.25, 3.4, 10.82], [4.73, 2.78, 11.0], [6.7, 1.85, 11.13], [2.96, 6.4, 11.27], [3.22, 4.19, 11.6], [4.5, 0.75, 11.78], [4.93, 6.53, 12.16], [1.03, 3.82, 12.84], [4.98, 3.03, 13.22], [2.74, 6.17, 13.41], [2.99, 3.96, 13.74], [2.79, 1.92, 13.9], [4.75, 1.02, 14.0], [1.48, 0.35, 14.16], [-0.09, 6.01, 14.27], [6.49, 3.98, 14.43], [-0.03, 1.76, 14.76], [4.5, 4.9, 14.95], [1.68, 4.11, 15.32], [4.55, 1.4, 16.01], [1.73, 0.62, 16.39], [6.26, 3.75, 16.58], [6.51, 1.54, 16.91], [2.79, 6.07, 17.06], [4.75, 5.17, 17.17], [1.48, 4.5, 17.33], [3.44, 3.6, 17.44], [3.24, 1.56, 17.59], [-0.03, 5.91, 17.92], [1.25, 2.48, 18.11], [5.2, 1.7, 18.49], [4.55, 5.55, 19.18], [1.73, 4.8, 19.58], [3.0, 1.34, 19.74], [6.5, 5.69, 20.1], [6.3, 3.66, 20.19], [1.48, 2.77, 20.35], [5.0, 2.09, 20.48], [0.19, 1.2, 20.59], [3.27, 5.71, 20.78], [3.49, 3.5, 21.05], [4.77, 0.06, 21.23], [5.26, 5.9, 21.75], [1.25, 3.28, 22.35], [5.27, 2.29, 22.66], [3.02, 5.45, 22.91], [3.36, 3.27, 23.18], [3.06, 1.22, 23.28], [5.02, 0.31, 23.42], [4.92, 6.24, 23.84], [0.37, 5.42, 24.33], [0.04, 3.17, 24.0], [0.16, 1.06, 24.18], [4.93, 4.19, 24.21], [2.09, 3.3, 24.76], [0.88, 8.71, 6.51], [4.66, 7.84, 6.96], [2.62, 11.07, 7.05], [2.64, 8.8, 7.41], [2.48, 6.68, 7.44], [0.99, 12.46, 7.68], [4.41, 11.75, 7.96], [6.37, 10.86, 7.66], [6.26, 8.8, 7.95], [6.48, 6.64, 8.48], [4.26, 9.76, 8.66], [1.45, 8.93, 9.01], [0.74, 12.74, 9.65], [4.72, 12.02, 10.04], [6.02, 8.6, 10.24], [2.72, 12.96, 10.58], [2.53, 10.91, 10.73], [4.5, 9.97, 10.82], [1.21, 9.34, 11.0], [3.17, 8.42, 11.13], [6.21, 12.96, 11.27], [6.47, 10.76, 11.6], [0.97, 7.32, 11.78], [1.4, 13.1, 12.16], [4.28, 10.39, 12.84], [1.46, 9.6, 13.22], [5.99, 12.74, 13.41], [6.24, 10.52, 13.74], [6.04, 8.49, 13.9], [1.23, 7.58, 14.0], [4.73, 6.92, 14.16], [3.16, 12.58, 14.27], [2.96, 10.54, 14.43], [3.22, 8.33, 14.76], [0.97, 11.47, 14.95], [4.93, 10.68, 15.32], [1.03, 7.97, 16.01], [4.98, 7.18, 16.39], [2.74, 10.32, 16.58], [2.99, 8.1, 16.91], [6.04, 12.64, 17.06], [1.23, 11.73, 17.17], [4.73, 11.07, 17.33], [-0.09, 10.16, 17.44], [6.49, 8.13, 17.59], [3.22, 12.48, 17.92], [4.5, 9.05, 18.11], [1.68, 8.26, 18.49], [1.03, 12.12, 19.18], [4.96, 11.32, 19.54], [6.26, 7.89, 19.75], [2.97, 12.26, 20.07], [2.78, 10.22, 20.24], [4.74, 9.31, 20.34], [1.47, 8.66, 20.49], [3.42, 7.73, 20.57], [6.47, 12.29, 20.73], [-0.06, 10.06, 21.07], [1.25, 6.62, 21.35], [1.63, 12.45, 21.62], [4.52, 9.6, 22.35], [1.68, 8.9, 22.66], [6.23, 12.03, 22.84], [6.5, 9.84, 23.22], [6.36, 7.78, 23.65], [1.56, 6.89, 23.41], [1.43, 12.78, 23.61], [3.4, 11.87, 23.53], [3.19, 9.88, 23.91], [3.33, 7.64, 24.18], [1.26, 10.79, 24.29], [5.15, 10.23, 24.75], [5.7, 2.95, 36.68], [3.34, 3.39, 36.03], [2.32, 1.19, 35.39], [4.23, 3.78, 33.76], [1.32, 0.74, 33.09], [2.33, 2.92, 32.31], [5.78, 2.93, 30.77], [3.39, 3.33, 30.01], [2.35, 1.16, 29.36], [4.4, 3.87, 27.7], [1.6, 0.63, 27.04], [2.41, 2.9, 26.54], [4.29, 5.57, 36.68], [1.93, 6.01, 36.03], [0.91, 3.82, 35.39], [2.82, 6.41, 33.76], [6.68, 3.37, 33.09], [0.92, 5.55, 32.31], [4.25, 5.58, 30.76], [1.74, 6.04, 29.95], [0.95, 3.79, 29.36], [2.56, 6.44, 27.57], [0.03, 3.09, 27.12], [0.46, 5.41, 26.39], [2.88, 8.2, 36.68], [0.52, 8.64, 36.03], [6.27, 6.44, 35.39], [1.41, 9.03, 33.76], [5.27, 5.99, 33.09], [6.29, 8.18, 32.31], [2.87, 8.14, 30.81], [0.42, 8.68, 30.04], [6.12, 6.46, 29.31], [1.38, 9.15, 27.77], [4.96, 6.21, 27.01], [6.13, 8.24, 26.66], [1.47, 10.83, 36.68], [5.89, 11.27, 36.03], [4.86, 9.07, 35.39], [-0.0, 11.66, 33.76], [3.86, 8.62, 33.09], [4.88, 10.8, 32.31], [1.51, 10.82, 30.81], [5.84, 11.25, 30.02], [4.75, 9.06, 29.42], [0.08, 11.72, 27.76], [3.71, 8.74, 27.18], [4.93, 10.79, 26.51], [0.33, 0.32, 36.68], [4.75, 0.76, 36.03], [3.45, 11.69, 35.39], [5.64, 1.16, 33.76], [2.45, 11.25, 33.09], [3.74, 0.3, 32.31], [0.43, 0.3, 30.79], [4.8, 0.7, 30.08], [3.39, 11.68, 29.37], [5.69, 1.05, 27.75], [2.54, 11.29, 27.03], [3.93, 0.27, 26.17]], "largest_force_eV_per_A": 0.023}, "run_times": ["structure search with the learned potential PET-MAD and D3 (204 atoms): 447 s on 16 vCPUs (AMD EPYC).", "r²SCAN+rVV10 potentials and edges of a bulk crystal in our DFT code (12 atoms): 6 s on 16 vCPUs (AMD EPYC).", "HSE06 band edges of a bulk crystal in our DFT code (12 atoms): 7 s on 16 vCPUs (AMD EPYC).", "r²SCAN+rVV10 relaxation of a slab in our DFT code, 3 runs (60 to 204 atoms): 102 to 1,463 s each on 16 vCPUs (AMD EPYC, Intel Xeon).", "r²SCAN+rVV10 single point of a slab in our DFT code (204 atoms): 543 s on 60 vCPUs (Intel Xeon).", "r²SCAN+rVV10 single point of a slab in our DFT code, 2 runs (60 to 144 atoms): 99 to 275 s each on 16 vCPUs (AMD EPYC, Intel Xeon)."]}